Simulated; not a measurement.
{"material": "Ia-3 Sc₂O₃(100) on P2/c InNbO₄(010)", "family": "junctions of semiconductors and insulators", "design": {"substrate": "InNbO4", "film": "Sc2O3", "fit": 1}, "method": "One abrupt interface between two stoichiometric slabs in vacuum, at 0 K, with the film strained to the substrate. Indices are on the axes of each space group's standard setting. Each crystal was relaxed beforehand in r²SCAN+rVV10 in VASP. The learned potential PET-MAD ranked its faces and endings, and with D3 chose the arrangement, and but for magnetic metals and some other magnets set the film's thinning and inner displacements and each slab's far face, which DFT holds as they are. r²SCAN+rVV10 in our DFT code (PAW, 480 eV, dipole correction) relaxed up to 6 Å on each side of the interface, and the same atoms of each slab alone, for up to three pairs of endings. The values are those of the pair with the highest work of separation less the cost of its two cuts, which is the potential's less what the bare slabs gain in DFT. Band edges are those of the unstrained bulk crystals in HSE06, plus any spin–orbit shift from r²SCAN in VASP, lined up by the atoms' potentials in each slab's middle, and followed to the interface along any field there.", "check_against_measurements": {"summary": "The valence offsets were compared with published measurements on 103 pairs, whatever face was measured, and the conduction offsets on 40, many of them derived from measured gaps. They were 0.91 and 0.93 eV off (root mean square). Half of the valence offsets were within 0.38 eV, but 19 missed by over 1 eV, and the worst by 3.9 eV. Sorted afterwards, those with a face that is said to be made neutral by a partly filled plane, or with a warning of a field, did no better than predicting no change, and those with a gap of over 6 eV were about 1.2 eV off. The work and the dipole are unchecked. About a fifth of the library was added after this comparison: most of its magnets, ordered alloys and semimetals, every crystal of over 24 atoms, and those with Pr, Nd or a noble gas.", "properties": {"valence offset": {"bar": "missed, with a mean error in a change of 0.92 eV, against a bar of 0.35 and 1.76 for predicting no change", "least_change_taken_as_resolved": "0.95 eV"}, "conduction offset": {"bar": "missed, with a mean error in a change of 0.70 eV, against a bar of 0.35 and 1.42 for predicting no change", "least_change_taken_as_resolved": "0.95 eV"}}}, "warnings": ["Only those faces of Sc₂O₃ that have small cells were tried, so it may have one of lower energy.", "Nothing tests how far the two crystals would react in time, or whether this interface could be grown. Other faces, endings or oxygen contents can give very different values."], "caution": "Some of these results are doubtful; see the notes after them.", "substrate": {"formula": "InNbO4", "space_group": "P2/c", "lattice_lengths_A": [4.849, 5.783, 5.146], "face": "(010)", "cells_in_the_ending": 1, "outer_planes_before_relaxing": "O₂, In at 0.4 Å, Nb at 1.2 Å, O₂ at 1.6 Å", "on_the_relaxed_bare_face": "each element's outermost atom lies at a depth of 0.0 Å for O, 0.6 Å for In and 1.1 Å for Nb", "hse06_gap_eV": 4.87, "r2scan_rvv10_gap_without_spin_orbit_coupling_eV": 3.82, "spin_orbit_coupling_included": true, "bare_ionisation_energy_eV": 8.01, "bare_electron_affinity_eV": 3.14}, "film": {"formula": "Sc2O3", "space_group": "Ia-3", "lattice_lengths_A": [9.841, 9.841, 9.841], "face": "(100)", "cells_in_the_ending": 1, "outer_planes_before_relaxing": "O₂, Sc₂ at 1.2 Å, Sc₂ at 1.5 Å, O₆ at 2.3 Å (the cut goes through a plane of O₈, and leaves it partly filled, with O₂)", "on_the_relaxed_bare_face": "each element's outermost atom lies at a depth of 0.0 Å for O and 1.1 Å for Sc", "note": "The lattice lengths are the unstrained crystal's, and the bare levels the strained film's.", "hse06_gap_eV": 5.69, "r2scan_rvv10_gap_without_spin_orbit_coupling_eV": 4.42, "spin_orbit_coupling_included": false, "bare_ionisation_energy_eV": 7.99, "bare_electron_affinity_eV": 2.31}, "fit": "1 cell of Sc₂O₃(100) on 4 of InNbO₄(010), with [010] along [100], in 99.8 Å² and 352 atoms; the film is strained by +4.7% and −1.6% in the plane and −1.2% along its normal", "values": {"valence_offset_eV": 0.09, "conduction_offset_eV": 0.9, "work_of_separation_J_per_m2": 1.42, "shortest_distance_across_A": 2.07, "interface_dipole_eV": 0.07, "alignment": "between types I and II, as the two valence edges are nearly level"}, "standard_errors": {}, "definitions": {"valence_offset_eV": "The film's valence edge less the substrate's.", "conduction_offset_eV": "The film's conduction edge less the substrate's.", "work_of_separation_J_per_m2": "The energy to part the interface into two relaxed slabs, with the film still strained.", "shortest_distance_across_A": "The shortest distance between an atom of the substrate and one of the film.", "interface_dipole_eV": "How far joining raises the film's levels against the substrate's, from where a common vacuum level puts them."}, "search": ["the learned potential PET-MAD, with D3's dispersion, relaxed 32 placings of 2 pairs of endings, and has a work of separation of 1.46 J/m² for this one", "InNbO₄ ends, before relaxing and in one cell of its face, in O₂, In at 0.4 Å, Nb at 1.2 Å, O₂ at 1.6 Å", "Sc₂O₃ ends, before relaxing and in one cell of its face, in O₂, Sc₂ at 1.2 Å, Sc₂ at 1.5 Å, O₆ at 2.3 Å (the cut goes through a plane of O₈, and leaves it partly filled, with O₂)"], "other_endings": ["in the same DFT with Sc₂O₃ ending in O, Sc₂ at 1.2 Å, Sc₂ at 1.5 Å, O₇ at 2.3 Å (the cut goes through a plane of O₈, and leaves it partly filled, with O), which ranks 0.24 J/m² behind: valence offset +1.07 eV, conduction offset +1.89 eV, dipole −0.54 eV and work of separation 1.30 J/m², with a bare ionisation energy of 6.40 eV for Sc₂O₃ and O–In nearest across (its joined cell's furthest atom, of O, moved 0.96 Å)"], "bonding": "shortest distance across 2.07 Å (O–In, the film's atom first); contacts within 1.17 times their covalent radii and 0.7 Å of both atoms' shortest: O–In 2.0 per nm² at 2.07 Å, Sc–O 6.0 per nm² at 2.16–2.40 Å, O–Nb 2.0 per nm² at 2.32 Å", "structure": {"cell_A": [[9.698, 0.0, 0.0], [0.184, 10.291, 0.0], [0.0, 0.0, 57.6]], "symbols": "O O In Nb O O O O Nb In O O O O In Nb O O O O Nb In O O O O In Nb O O O O Nb In O O O O In Nb O O O O Nb In O O O O In Nb O O O O Nb In O O O O In Nb O O O O Nb In O O O O In Nb O O O O Nb In O O O O In Nb O O O O Nb In O O O O In Nb O O O O Nb In O O O O In Nb O O O O Nb In O O O O In Nb O O O O Nb In O O O O In Nb O O O O Nb In O O O O In Nb O O O O Nb In O O O O In Nb O O O O Nb In O O O O In Nb O O O O Nb In O O O O In Nb O O O O Nb In O O O O Sc Sc Sc Sc O O O O O O O O O O Sc Sc Sc Sc Sc Sc Sc Sc O O O O O O O O O O O O Sc Sc Sc Sc Sc Sc Sc Sc O O O O O O O O O O O O Sc Sc Sc Sc Sc Sc Sc Sc O O O O O O O O O O O O Sc Sc Sc Sc Sc Sc Sc Sc O O O O O O O O O O O O Sc Sc Sc Sc Sc Sc Sc Sc O O O O O O O O O O O O Sc Sc Sc Sc Sc Sc Sc Sc O O O O O O O O O O O O Sc Sc Sc Sc Sc Sc Sc Sc O O O O O O O O O O Sc Sc Sc Sc O O", "substrate_atoms": 192, "positions_from_the_learned_potential_A": [[1.3, 2.28, 6.97], [3.59, 0.3, 6.97], [4.91, 3.87, 7.55], [2.44, 1.29, 8.06], [1.45, 4.9, 8.62], [3.53, 2.83, 8.62], [3.49, 0.29, 9.76], [1.41, 2.29, 9.76], [2.49, 3.86, 10.25], [4.87, 1.29, 11.0], [3.74, 3.07, 11.41], [1.25, 4.65, 11.41], [1.2, 2.07, 12.75], [3.69, 0.51, 12.75], [4.92, 3.86, 13.12], [2.45, 1.29, 13.93], [1.47, 4.83, 14.37], [3.52, 2.89, 14.37], [3.48, 0.31, 15.55], [1.42, 2.26, 15.55], [2.49, 3.86, 15.99], [4.87, 1.29, 16.8], [3.74, 3.08, 17.17], [1.25, 4.64, 17.17], [1.2, 2.07, 18.53], [3.69, 0.51, 18.53], [4.92, 3.86, 18.9], [2.45, 1.29, 19.71], [1.47, 4.83, 20.16], [3.52, 2.89, 20.16], [3.48, 0.31, 21.33], [1.42, 2.26, 21.33], [2.49, 3.86, 21.78], [4.87, 1.29, 22.58], [3.74, 3.08, 22.95], [1.25, 4.64, 22.95], [1.2, 2.05, 24.34], [3.7, 0.52, 24.34], [4.9, 3.88, 24.71], [2.45, 1.29, 25.52], [1.48, 4.88, 25.92], [3.61, 2.83, 26.01], [3.34, 0.23, 27.15], [1.56, 2.35, 27.15], [2.67, 3.97, 27.71], [4.82, 1.24, 28.06], [3.79, 2.85, 28.9], [1.19, 4.55, 28.59], [1.39, 7.43, 6.97], [3.68, 5.45, 6.97], [5.01, 9.01, 7.55], [2.53, 6.44, 8.06], [1.54, 10.04, 8.62], [3.62, 7.97, 8.62], [3.58, 5.43, 9.76], [1.5, 7.44, 9.76], [2.59, 9.01, 10.25], [4.96, 6.43, 11.0], [3.83, 8.22, 11.41], [1.34, 9.79, 11.41], [1.3, 7.21, 12.75], [3.78, 5.65, 12.75], [5.01, 9.0, 13.12], [2.54, 6.43, 13.93], [1.56, 9.98, 14.37], [3.61, 8.03, 14.37], [3.57, 5.46, 15.55], [1.51, 7.4, 15.55], [2.59, 9.0, 15.99], [4.96, 6.43, 16.8], [3.83, 8.23, 17.17], [1.34, 9.78, 17.17], [1.3, 7.21, 18.53], [3.78, 5.65, 18.53], [5.01, 9.0, 18.9], [2.54, 6.43, 19.71], [1.56, 9.98, 20.16], [3.61, 8.03, 20.16], [3.57, 5.46, 21.33], [1.51, 7.4, 21.33], [2.59, 9.0, 21.78], [4.96, 6.43, 22.58], [3.83, 8.23, 22.95], [1.34, 9.78, 22.95], [1.29, 7.23, 24.18], [3.78, 5.63, 24.18], [4.98, 9.01, 24.69], [2.54, 6.44, 25.35], [1.47, 10.04, 26.01], [3.6, 7.99, 25.92], [3.69, 5.38, 26.8], [1.4, 7.49, 26.8], [2.4, 8.9, 27.71], [4.86, 6.52, 28.09], [3.88, 8.32, 28.58], [1.28, 10.02, 28.9], [6.15, 2.28, 6.97], [8.44, 0.3, 6.97], [9.76, 3.87, 7.55], [7.29, 1.29, 8.06], [6.3, 4.9, 8.62], [8.38, 2.83, 8.62], [8.34, 0.29, 9.76], [6.26, 2.29, 9.76], [7.34, 3.86, 10.25], [0.02, 1.29, 11.0], [8.59, 3.07, 11.41], [6.1, 4.65, 11.41], [6.05, 2.07, 12.75], [8.54, 0.51, 12.75], [9.77, 3.86, 13.12], [7.3, 1.29, 13.93], [6.31, 4.83, 14.37], [8.37, 2.89, 14.37], [8.32, 0.31, 15.55], [6.27, 2.26, 15.55], [7.34, 3.86, 15.99], [9.72, 1.29, 16.8], [8.59, 3.08, 17.17], [6.1, 4.64, 17.17], [6.05, 2.07, 18.53], [8.54, 0.51, 18.53], [9.77, 3.86, 18.9], [7.3, 1.29, 19.71], [6.31, 4.83, 20.16], [8.37, 2.89, 20.16], [8.32, 0.31, 21.33], [6.27, 2.26, 21.33], [7.34, 3.86, 21.78], [9.72, 1.29, 22.58], [8.59, 3.08, 22.95], [6.1, 4.64, 22.95], [6.07, 2.09, 24.28], [8.52, 0.48, 24.28], [0.1, 3.86, 24.69], [7.3, 1.29, 25.43], [6.35, 4.82, 25.94], [8.45, 2.82, 25.99], [8.36, 0.26, 27.0], [6.23, 2.32, 27.0], [7.35, 3.78, 27.61], [0.07, 1.35, 28.06], [8.24, 2.58, 28.87], [6.15, 4.66, 28.7], [6.24, 7.43, 6.97], [8.53, 5.45, 6.97], [9.85, 9.01, 7.55], [7.38, 6.44, 8.06], [6.39, 10.04, 8.62], [8.47, 7.97, 8.62], [8.43, 5.43, 9.76], [6.35, 7.44, 9.76], [7.44, 9.01, 10.25], [0.12, 6.43, 11.0], [8.68, 8.22, 11.41], [6.19, 9.79, 11.41], [6.15, 7.21, 12.75], [8.63, 5.65, 12.75], [9.86, 9.0, 13.12], [7.39, 6.43, 13.93], [6.41, 9.98, 14.37], [8.46, 8.03, 14.37], [8.42, 5.46, 15.55], [6.36, 7.4, 15.55], [7.43, 9.0, 15.99], [9.81, 6.43, 16.8], [8.68, 8.23, 17.17], [6.19, 9.78, 17.17], [6.15, 7.21, 18.53], [8.63, 5.65, 18.53], [9.86, 9.0, 18.9], [7.39, 6.43, 19.71], [6.41, 9.98, 20.16], [8.46, 8.03, 20.16], [8.42, 5.46, 21.33], [6.36, 7.4, 21.33], [7.43, 9.0, 21.78], [9.81, 6.43, 22.58], [8.68, 8.23, 22.95], [6.19, 9.78, 22.95], [6.13, 7.21, 24.35], [8.64, 5.65, 24.35], [0.18, 8.99, 24.71], [7.39, 6.44, 25.48], [6.33, 10.05, 25.99], [8.42, 8.05, 25.94], [8.39, 5.39, 27.17], [6.38, 7.48, 27.17], [7.42, 9.09, 27.62], [0.22, 6.36, 28.09], [8.62, 8.21, 28.7], [6.35, 0.0, 28.87], [3.58, 0.1, 50.63], [1.3, 2.49, 50.63], [0.14, 3.39, 49.47], [4.93, 9.49, 49.48], [7.38, 6.44, 49.12], [2.44, 1.29, 49.56], [5.68, 7.63, 48.87], [1.18, 10.27, 48.56], [3.88, 2.6, 48.55], [9.08, 5.25, 48.87], [6.21, 0.16, 48.52], [8.37, 2.43, 48.53], [1.25, 2.71, 47.95], [8.38, 7.69, 48.03], [3.82, 10.17, 47.95], [6.38, 5.19, 48.03], [4.92, 1.35, 47.36], [9.65, 1.24, 47.37], [9.66, 6.36, 47.16], [5.1, 6.52, 47.17], [7.63, 3.75, 47.24], [2.22, 9.27, 47.21], [7.13, 9.12, 47.24], [2.84, 3.61, 47.21], [8.62, 10.14, 46.34], [1.36, 5.04, 46.39], [6.14, 2.74, 46.34], [3.7, 7.83, 46.39], [8.39, 5.39, 45.97], [6.37, 7.49, 45.97], [3.53, 2.28, 45.9], [1.35, 0.31, 45.9], [4.02, 5.08, 46.09], [8.76, 2.64, 45.82], [6.0, 10.24, 45.82], [1.05, 7.8, 46.09], [2.53, 6.43, 45.27], [7.29, 1.29, 45.17], [9.85, 9.37, 44.83], [4.98, 8.68, 44.85], [4.91, 3.5, 44.83], [0.08, 4.19, 44.85], [2.44, 1.29, 44.45], [7.38, 6.44, 44.45], [0.96, 2.64, 43.79], [5.86, 5.08, 43.81], [8.9, 7.79, 43.81], [4.1, 10.23, 43.79], [6.28, 2.31, 43.7], [8.3, 0.27, 43.7], [1.48, 5.41, 43.7], [3.58, 7.46, 43.7], [6.24, 7.86, 43.3], [3.62, 2.71, 43.32], [8.52, 5.01, 43.31], [1.44, 10.16, 43.32], [9.81, 6.44, 42.42], [4.96, 6.44, 42.41], [4.86, 1.29, 42.42], [9.71, 1.29, 42.41], [2.92, 9.01, 42.41], [6.99, 3.86, 42.42], [2.14, 3.86, 42.41], [7.77, 9.01, 42.42], [3.68, 5.01, 41.53], [6.29, 10.16, 41.51], [1.39, 7.86, 41.53], [8.47, 2.71, 41.51], [3.45, 0.27, 41.13], [1.43, 2.31, 41.13], [8.43, 7.46, 41.13], [6.33, 5.41, 41.13], [8.95, 10.23, 41.04], [4.05, 7.79, 41.02], [1.01, 5.08, 41.02], [5.81, 2.64, 41.04], [7.29, 1.29, 40.33], [2.53, 6.44, 40.34], [4.92, 4.22, 39.98], [9.75, 3.5, 39.98], [9.84, 8.65, 39.98], [5.01, 9.37, 39.98], [7.38, 6.43, 39.63], [2.44, 1.29, 39.62], [5.9, 7.79, 38.93], [1.1, 10.22, 38.94], [3.96, 2.65, 38.94], [8.86, 5.09, 38.93], [1.52, 7.46, 38.84], [3.54, 5.41, 38.84], [6.24, 0.27, 38.84], [8.34, 2.32, 38.84], [1.3, 2.71, 38.44], [8.56, 7.86, 38.45], [3.77, 10.16, 38.44], [6.2, 5.01, 38.46], [4.86, 1.29, 37.55], [9.71, 1.29, 37.55], [9.81, 6.43, 37.55], [4.96, 6.44, 37.55], [7.68, 3.86, 37.55], [2.23, 9.01, 37.56], [7.08, 9.01, 37.55], [2.83, 3.86, 37.56], [8.62, 10.16, 36.66], [1.35, 5.01, 36.65], [6.14, 2.71, 36.66], [3.71, 7.86, 36.65], [8.39, 5.41, 36.27], [6.37, 7.46, 36.27], [3.49, 2.32, 36.26], [1.39, 0.26, 36.26], [4.01, 5.09, 36.18], [8.81, 2.65, 36.16], [5.95, 10.22, 36.16], [1.05, 7.78, 36.18], [2.53, 6.44, 35.52], [7.29, 1.29, 35.52], [0.17, 9.34, 35.11], [5.01, 8.63, 35.12], [4.89, 3.53, 35.11], [9.75, 4.24, 35.12], [2.44, 1.29, 34.68], [7.38, 6.43, 34.78], [0.95, 2.65, 33.88], [5.89, 5.08, 34.14], [8.87, 7.79, 34.14], [4.12, 10.22, 33.88], [6.3, 2.35, 34.01], [8.28, 0.23, 34.01], [1.47, 5.44, 34.07], [3.59, 7.43, 34.08], [6.23, 7.86, 33.61], [3.62, 2.69, 33.58], [8.53, 5.01, 33.61], [1.45, 10.18, 33.58], [9.72, 6.46, 32.62], [5.04, 6.41, 32.63], [5.07, 1.35, 32.8], [9.51, 1.23, 32.79], [2.96, 8.78, 32.76], [7.06, 3.92, 32.67], [2.11, 4.09, 32.76], [7.7, 8.95, 32.67], [3.68, 4.98, 31.91], [6.27, 0.05, 31.89], [1.38, 7.89, 31.91], [8.31, 2.53, 31.9], [8.51, 7.61, 31.44], [6.25, 5.26, 31.45], [8.92, 0.07, 31.18], [4.0, 7.7, 31.46], [1.06, 5.17, 31.46], [5.67, 2.51, 31.19], [7.29, 1.29, 30.64], [2.53, 6.44, 30.72], [4.9, 4.2, 30.37], [0.17, 8.67, 30.37], [1.46, 7.47, 29.3], [3.61, 5.41, 29.3]], "relaxed_positions_A": [[1.3, 2.28, 6.97], [3.59, 0.3, 6.97], [4.91, 3.87, 7.55], [2.44, 1.29, 8.06], [1.45, 4.9, 8.62], [3.53, 2.83, 8.62], [3.49, 0.29, 9.76], [1.41, 2.29, 9.76], [2.49, 3.86, 10.25], [4.87, 1.29, 11.0], [3.74, 3.07, 11.41], [1.25, 4.65, 11.41], [1.2, 2.07, 12.75], [3.69, 0.51, 12.75], [4.92, 3.86, 13.12], [2.45, 1.29, 13.93], [1.47, 4.83, 14.37], [3.52, 2.89, 14.37], [3.48, 0.31, 15.55], [1.42, 2.26, 15.55], [2.49, 3.86, 15.99], [4.87, 1.29, 16.8], [3.74, 3.08, 17.17], [1.25, 4.64, 17.17], [1.2, 2.07, 18.53], [3.69, 0.51, 18.53], [4.92, 3.86, 18.9], [2.45, 1.29, 19.71], [1.47, 4.83, 20.16], [3.52, 2.89, 20.16], [3.48, 0.31, 21.33], [1.42, 2.26, 21.33], [2.49, 3.86, 21.78], [4.87, 1.29, 22.58], [3.74, 3.08, 22.95], [1.25, 4.64, 22.95], [1.2, 2.06, 24.34], [3.69, 0.51, 24.34], [4.9, 3.87, 24.72], [2.45, 1.29, 25.53], [1.47, 4.89, 25.93], [3.61, 2.82, 26.02], [3.35, 0.22, 27.14], [1.54, 2.35, 27.14], [2.66, 3.97, 27.71], [4.83, 1.23, 28.06], [3.78, 2.84, 28.88], [1.18, 4.55, 28.59], [1.39, 7.43, 6.97], [3.68, 5.45, 6.97], [5.01, 9.01, 7.55], [2.53, 6.44, 8.06], [1.54, 10.04, 8.62], [3.62, 7.97, 8.62], [3.58, 5.43, 9.76], [1.5, 7.44, 9.76], [2.59, 9.01, 10.25], [4.96, 6.43, 11.0], [3.83, 8.22, 11.41], [1.34, 9.79, 11.41], [1.3, 7.21, 12.75], [3.78, 5.65, 12.75], [5.01, 9.0, 13.12], [2.54, 6.43, 13.93], [1.56, 9.98, 14.37], [3.61, 8.03, 14.37], [3.57, 5.46, 15.55], [1.51, 7.4, 15.55], [2.59, 9.0, 15.99], [4.96, 6.43, 16.8], [3.83, 8.23, 17.17], [1.34, 9.78, 17.17], [1.3, 7.21, 18.53], [3.78, 5.65, 18.53], [5.01, 9.0, 18.9], [2.54, 6.43, 19.71], [1.56, 9.98, 20.16], [3.61, 8.03, 20.16], [3.57, 5.46, 21.33], [1.51, 7.4, 21.33], [2.59, 9.0, 21.78], [4.96, 6.43, 22.58], [3.83, 8.23, 22.95], [1.34, 9.78, 22.95], [1.3, 7.24, 24.18], [3.78, 5.62, 24.18], [4.98, 9.01, 24.7], [2.54, 6.43, 25.34], [1.47, 10.04, 26.02], [3.61, 7.98, 25.93], [3.68, 5.38, 26.8], [1.4, 7.49, 26.8], [2.41, 8.9, 27.71], [4.86, 6.5, 28.1], [3.89, 8.32, 28.59], [1.29, 10.03, 28.88], [6.15, 2.28, 6.97], [8.44, 0.3, 6.97], [9.76, 3.87, 7.55], [7.29, 1.29, 8.06], [6.3, 4.9, 8.62], [8.38, 2.83, 8.62], [8.34, 0.29, 9.76], [6.26, 2.29, 9.76], [7.34, 3.86, 10.25], [0.02, 1.29, 11.0], [8.59, 3.07, 11.41], [6.1, 4.65, 11.41], [6.05, 2.07, 12.75], [8.54, 0.51, 12.75], [9.77, 3.86, 13.12], [7.3, 1.29, 13.93], [6.31, 4.83, 14.37], [8.37, 2.89, 14.37], [8.32, 0.31, 15.55], [6.27, 2.26, 15.55], [7.34, 3.86, 15.99], [9.72, 1.29, 16.8], [8.59, 3.08, 17.17], [6.1, 4.64, 17.17], [6.05, 2.07, 18.53], [8.54, 0.51, 18.53], [9.77, 3.86, 18.9], [7.3, 1.29, 19.71], [6.31, 4.83, 20.16], [8.37, 2.89, 20.16], [8.32, 0.31, 21.33], [6.27, 2.26, 21.33], [7.34, 3.86, 21.78], [9.72, 1.29, 22.58], [8.59, 3.08, 22.95], [6.1, 4.64, 22.95], [6.08, 2.09, 24.28], [8.52, 0.48, 24.28], [0.1, 3.86, 24.7], [7.3, 1.29, 25.43], [6.35, 4.82, 25.95], [8.45, 2.81, 26.0], [8.37, 0.25, 27.0], [6.22, 2.32, 27.0], [7.35, 3.79, 27.62], [0.06, 1.35, 28.06], [8.23, 2.58, 28.87], [6.15, 4.66, 28.71], [6.24, 7.43, 6.97], [8.53, 5.45, 6.97], [9.85, 9.01, 7.55], [7.38, 6.44, 8.06], [6.39, 10.04, 8.62], [8.47, 7.97, 8.62], [8.43, 5.43, 9.76], [6.35, 7.44, 9.76], [7.44, 9.01, 10.25], [0.12, 6.43, 11.0], [8.68, 8.22, 11.41], [6.19, 9.79, 11.41], [6.15, 7.21, 12.75], [8.63, 5.65, 12.75], [9.86, 9.0, 13.12], [7.39, 6.43, 13.93], [6.41, 9.98, 14.37], [8.46, 8.03, 14.37], [8.42, 5.46, 15.55], [6.36, 7.4, 15.55], [7.43, 9.0, 15.99], [9.81, 6.43, 16.8], [8.68, 8.23, 17.17], [6.19, 9.78, 17.17], [6.15, 7.21, 18.53], [8.63, 5.65, 18.53], [9.86, 9.0, 18.9], [7.39, 6.43, 19.71], [6.41, 9.98, 20.16], [8.46, 8.03, 20.16], [8.42, 5.46, 21.33], [6.36, 7.4, 21.33], [7.43, 9.0, 21.78], [9.81, 6.43, 22.58], [8.68, 8.23, 22.95], [6.19, 9.78, 22.95], [6.14, 7.22, 24.34], [8.64, 5.65, 24.34], [0.18, 8.99, 24.71], [7.39, 6.43, 25.49], [6.32, 10.05, 26.0], [8.43, 8.04, 25.95], [8.4, 5.39, 27.17], [6.38, 7.47, 27.17], [7.42, 9.08, 27.62], [0.21, 6.36, 28.1], [8.62, 8.2, 28.71], [6.36, -0.01, 28.87], [3.58, 0.1, 50.65], [1.3, 2.49, 50.65], [0.14, 3.39, 49.49], [4.94, 9.49, 49.49], [7.38, 6.44, 49.13], [2.44, 1.29, 49.57], [5.69, 7.62, 48.89], [1.18, 10.27, 48.57], [3.89, 2.6, 48.57], [9.08, 5.25, 48.89], [6.21, 0.16, 48.54], [8.37, 2.42, 48.55], [1.25, 2.7, 47.96], [8.38, 7.68, 48.04], [3.82, 10.16, 47.96], [6.39, 5.19, 48.05], [4.93, 1.35, 47.38], [9.65, 1.23, 47.38], [9.66, 6.35, 47.18], [5.1, 6.52, 47.18], [7.63, 3.75, 47.26], [2.22, 9.27, 47.22], [7.14, 9.12, 47.26], [2.85, 3.6, 47.22], [8.63, 10.13, 46.36], [1.37, 5.04, 46.4], [6.14, 2.74, 46.36], [3.71, 7.83, 46.4], [8.4, 5.38, 45.99], [6.37, 7.49, 45.99], [3.53, 2.28, 45.91], [1.35, 0.3, 45.91], [4.02, 5.08, 46.11], [8.77, 2.64, 45.84], [6.0, 10.24, 45.84], [1.05, 7.8, 46.11], [2.54, 6.43, 45.28], [7.29, 1.29, 45.19], [9.85, 9.37, 44.85], [4.98, 8.68, 44.86], [4.91, 3.5, 44.85], [0.08, 4.19, 44.86], [2.44, 1.29, 44.47], [7.38, 6.44, 44.47], [0.97, 2.64, 43.81], [5.86, 5.08, 43.82], [8.91, 7.79, 43.82], [4.1, 10.23, 43.8], [6.28, 2.31, 43.72], [8.3, 0.27, 43.72], [1.49, 5.41, 43.72], [3.59, 7.46, 43.72], [6.24, 7.86, 43.32], [3.63, 2.71, 43.33], [8.53, 5.01, 43.32], [1.44, 10.16, 43.33], [9.81, 6.44, 42.43], [4.96, 6.44, 42.43], [4.87, 1.29, 42.43], [9.72, 1.29, 42.43], [2.92, 9.01, 42.42], [6.99, 3.86, 42.44], [2.15, 3.86, 42.42], [7.77, 9.01, 42.44], [3.68, 5.01, 41.54], [6.29, 10.16, 41.53], [1.39, 7.86, 41.54], [8.48, 2.71, 41.53], [3.45, 0.27, 41.14], [1.43, 2.31, 41.14], [8.43, 7.46, 41.14], [6.33, 5.41, 41.14], [8.95, 10.23, 41.06], [4.06, 7.79, 41.04], [1.01, 5.08, 41.04], [5.82, 2.64, 41.06], [7.29, 1.29, 40.35], [2.53, 6.44, 40.36], [4.92, 4.22, 40.0], [9.75, 3.5, 40.0], [9.84, 8.64, 40.0], [5.02, 9.37, 40.0], [7.38, 6.43, 39.65], [2.44, 1.29, 39.64], [5.91, 7.79, 38.94], [1.1, 10.22, 38.96], [3.97, 2.65, 38.96], [8.86, 5.08, 38.94], [1.52, 7.46, 38.85], [3.55, 5.41, 38.85], [6.24, 0.27, 38.86], [8.34, 2.31, 38.86], [1.3, 2.71, 38.46], [8.57, 7.86, 38.47], [3.77, 10.16, 38.46], [6.2, 5.01, 38.47], [4.87, 1.29, 37.57], [9.72, 1.29, 37.57], [9.81, 6.43, 37.57], [4.96, 6.43, 37.57], [7.68, 3.86, 37.56], [2.24, 9.01, 37.57], [7.09, 9.01, 37.56], [2.83, 3.86, 37.58], [8.62, 10.16, 36.68], [1.35, 5.01, 36.66], [6.15, 2.71, 36.68], [3.72, 7.86, 36.67], [8.39, 5.41, 36.28], [6.37, 7.46, 36.28], [3.49, 2.31, 36.28], [1.39, 0.26, 36.28], [4.01, 5.09, 36.19], [8.81, 2.65, 36.18], [5.95, 10.22, 36.18], [1.06, 7.78, 36.19], [2.53, 6.43, 35.54], [7.29, 1.29, 35.54], [0.17, 9.34, 35.13], [5.01, 8.63, 35.14], [4.89, 3.53, 35.13], [9.75, 4.24, 35.14], [2.44, 1.29, 34.7], [7.38, 6.44, 34.8], [0.95, 2.65, 33.9], [5.89, 5.08, 34.15], [8.87, 7.79, 34.15], [4.12, 10.22, 33.9], [6.3, 2.34, 34.03], [8.29, 0.24, 34.03], [1.47, 5.45, 34.09], [3.6, 7.42, 34.09], [6.24, 7.86, 33.62], [3.62, 2.7, 33.59], [8.53, 5.01, 33.62], [1.45, 10.17, 33.59], [9.73, 6.46, 32.65], [5.04, 6.41, 32.65], [5.07, 1.35, 32.8], [9.52, 1.23, 32.81], [2.96, 8.78, 32.79], [7.06, 3.92, 32.7], [2.11, 4.09, 32.79], [7.7, 8.95, 32.7], [3.68, 4.99, 31.92], [6.29, 0.06, 31.92], [1.39, 7.88, 31.92], [8.29, 2.52, 31.92], [8.52, 7.62, 31.45], [6.25, 5.25, 31.46], [8.94, 0.08, 31.18], [4.01, 7.7, 31.47], [1.06, 5.17, 31.47], [5.64, 2.5, 31.18], [7.29, 1.29, 30.66], [2.54, 6.43, 30.73], [4.89, 4.2, 30.39], [0.18, 8.67, 30.39], [1.48, 7.48, 29.3], [3.6, 5.39, 29.3]], "largest_force_eV_per_A": 0.011}, "notes_on_the_results": {"warnings": ["Sc₂O₃'s bare levels, and so the dipole, are those of its partly filled plane, and may be far from a real surface's. So may the line-up, where the crystals hardly bond."]}, "run_times": ["structure search with the learned potential PET-MAD and D3 (352 atoms): 1,101 s on 16 vCPUs (AMD EPYC).", "r²SCAN+rVV10 potentials and edges of a bulk crystal in our DFT code, 2 runs (12 to 40 atoms): 7 to 10 s each on 16 vCPUs (AMD EPYC, Intel Xeon).", "HSE06 band edges of a bulk crystal in our DFT code (12 atoms): 10 s on 16 vCPUs (AMD EPYC).", "HSE06 band edges of a bulk crystal in our DFT code (40 atoms): 41 s on 60 vCPUs (AMD EPYC).", "r²SCAN+rVV10 relaxation of a slab in our DFT code, 5 runs (160 to 352 atoms): 139 to 2,607 s each on 16 vCPUs (Intel Xeon).", "r²SCAN+rVV10 single point of a slab in our DFT code, 5 runs (160 to 352 atoms): 45 to 435 s each on 16 vCPUs (AMD EPYC, Intel Xeon)."]}